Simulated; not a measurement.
{"property": "binding of a point defect to a dislocation", "host": "Mo", "host_structure": "bcc", "dislocation": "1/2⟨111⟩ screw dislocation", "burgers_vector": "1/2⟨111⟩, 2.71 Å long", "line": "⟨111⟩", "defect": "S in place of Mo", "series": ["Substitutes for Mo, and its vacancy, at the 1/2⟨111⟩ screw dislocation in Mo, by defect", "S in place of Mo at the dislocations of Mo, by dislocation", "Substitutional S at the 1/2⟨111⟩ screw dislocation in bcc elements, by host"], "definition": "The defect's energy in the perfect crystal less that at its best place found at the core, each over the same cell without it, so that a positive value means attraction. The defect is defined by the atoms added and removed, and may take any shape.", "cell": "A periodic cell of 693 atoms, 8.1 Å long along the line, has two straight dislocations of opposite sign. Each lies 24 Å from the nearest other, and the cell was strained to cancel its mean normal stresses across the line, which leaves shear stresses of up to 0.2 GPa. One dislocation takes the defect.", "method": "Plane-wave PAW DFT in our DFT code, at 0 K, with no vibrations or spin–orbit coupling. Every run has a cutoff of 330 eV (the middle of its fade, and below the program's default for many elements) and Gaussian smearing of 0.25 eV. PBEsol relaxed the structures, at its own lattice. The values in r²SCAN and RPBE are single points on those, scaled to each one's own volume. Each supercell's energy follows our DFT code's search for lower electronic states, magnetic ones included. The reference is a perfect supercell of 216 atoms with the same length along the line. Forces are under 0.02 eV/Å, with the atoms over 11 Å across the line from the defect held, on a 1×1×2 k-mesh that is shifted by a quarter step. Half-shifted meshes of 2×2×6 and 3×3×8 in the two cells, run from the same moments with no new search, change PBEsol's binding by +0.24 eV, which is added to each method's value. They also decide between places within 0.08 eV.", "search": "At the core the learned potential PET-MAD made 23 relaxations, from unlike sites and from random leaps. DFT relaxed 5 structures: the lowest of those and some sites picked for their strain or bonding. The perfect crystal was searched likewise, with 2 in DFT.", "known_errors": "This kind of calculation narrowly missed its check against measurements. r²SCAN gave 9 of 13 bindings within a factor of 1.5 (median error 18%), while H in Al, N in Fe, O in Ta and Ag in Al were 36 to 70% too weak. Differences between like cases had 13 of 16 signs right, but a median error of 53%, where 50% was allowed. That covers only the hosts Al, Fe, Ni, Cu, Ag, Ta and W. In a test with embedded-atom potentials, this cell bound a vacancy 0% more strongly in W and 6% more strongly in Fe than a cell over twice as wide. In 5 DFT repeats, a line at least half as long again changed the binding by 0.015 eV (3%) on average. In 11 random cases, a search twice as wide and from another seed changed none by over 0.03 eV (3%). On nine bindings in Al, Cu, Mo and W, eight of them in smaller cells, r²SCAN in VASP differed by 0.012 eV (2%) on average, and by at most 0.035 eV (9%). On 27 in Al, Nb and Ta it differed by 0.029 eV (4%) on average, and most for Fe, whose moments differed too: by 0.12 eV (14%) in Ta, and by 0.23 eV in Nb, where our DFT code found no binding. In 58 tests of r²SCAN, PBEsol and RPBE on small cells, these settings gave forces within 0.5% of those at 600 eV with the default cores.", "binding_energy_eV": {"PBEsol": 1.04, "r²SCAN": 1.26, "RPBE": 1.08}, "agreement": "All find attraction. They span 0.22 eV, or 20% of their mean size.", "by_place": {"about": "PBEsol's binding at each unlike place that it relaxed, on the relaxations' mesh, plus the finer meshes' change of the best place's binding. So the other rows can be 0.1 eV off.", "columns": ["x from the core's middle (Å)", "y", "the clean site's volume (% over the crystal's)", "nearest atoms", "binding (eV)"], "rows": [[0.0, 1.7, 3.3, "10 Mo at 2.55–2.99 Å", 1.04], [0.3, -3.0, 1.6, "9 Mo at 2.47–2.97 Å", 0.74], [0.0, 10.2, -0.2, "10 Mo at 2.56–2.99 Å", 0.2], [-12.9, -11.8, 0.1, "14 Mo at 2.62–3.18 Å", 0.1, "between the dislocations"]]}, "structures_in_PBEsol": {"about": "Of the main states. Atoms are given in Å from the guest, with z along the line, and at the core y normal to {110}. The crystal's nearest neighbours are 2.71 Å apart. A Löwdin charge depends on its basis, and suits only a comparison of the two places.", "clean_core": {"atoms_unlike_the_crystal's_by_common_neighbour_analysis_in_2.71_ang_of_line": {"other": 3}}, "at_the_core": {"ang_from_the_core's_middle": 1.7, "clean_site's_Voronoi_volume_percent_over_the_crystal's": 3.3, "nearest_atoms": "10 Mo at 2.55–2.99 Å", "ang_off_its_site": 0.17, "host_atoms_that_moved_over_0.3_bonds": 0, "Lowdin_charge_e": -0.08, "moment_added_to_the_cell_muB": 0.0, "atoms": ["S 0.00 0.00 0.00", "Mo -1.24 1.98 1.02", "Mo -2.52 -0.18 -0.38", "Mo 2.53 -0.18 0.30", "Mo 1.24 1.99 -1.06", "Mo 0.02 -0.17 -2.69", "Mo -0.06 -0.17 2.71", "Mo 1.25 -2.37 0.81", "Mo -1.25 -2.38 -0.85", "Mo 1.30 2.08 1.66", "Mo -1.30 2.09 -1.70", "Mo -1.35 -2.47 1.87", "Mo 1.35 -2.47 -1.92", "Mo -2.66 -0.22 2.35", "Mo 2.65 -0.22 -2.42", "Mo 2.59 -0.19 3.04", "Mo -2.59 -0.19 -3.11"]}, "in_the_perfect_crystal": {"nearest_atoms": "14 Mo at 2.65–3.18 Å", "ang_off_its_site": 0.02, "host_atoms_that_moved_over_0.3_bonds": 0, "Lowdin_charge_e": -0.08, "moment_added_to_the_cell_muB": 0.0, "atoms": ["S 0.00 0.00 0.00", "Mo -1.26 -2.16 0.89", "Mo 1.26 -2.16 -0.90", "Mo 2.51 0.02 0.89", "Mo -2.52 0.02 -0.90", "Mo -0.01 0.02 2.69", "Mo 0.00 0.02 -2.69", "Mo 1.26 2.20 -0.90", "Mo -1.27 2.21 0.90", "Mo 1.29 -2.21 1.83", "Mo -1.30 -2.21 -1.84", "Mo 2.58 0.02 -1.84", "Mo -2.59 0.02 1.83", "Mo 1.29 2.26 1.83", "Mo -1.29 2.26 -1.83"]}}, "run_times": ["PBEsol relaxation of the host alone in the dipole's cell, with a search for lower electronic states, in our DFT code (693 atoms): 229 s on one H100.", "a search of a defect's sites and shapes, with the learned potential PET-MAD, 2 runs (216 to 693 atoms): 66 to 220 s each on 16 vCPUs (AMD EPYC, Intel Xeon).", "PBEsol relaxation of the defect in the dipole's cell, with a search for lower electronic states, in our DFT code, 5 runs (693 atoms): 229 to 249 s each on one H200.", "PBEsol single point of the host alone in the dipole's cell, on a finer mesh, in our DFT code (693 atoms): 78 s on one H200.", "PBEsol single point of the defect in the dipole's cell, on a finer mesh, in our DFT code (693 atoms): 86 s on one H200.", "r²SCAN single point of the defect in the dipole's cell, with a search for lower electronic states, in our DFT code (693 atoms): 336 s on one H100.", "r²SCAN single point of the host alone in the dipole's cell, with a search for lower electronic states, in our DFT code (693 atoms): 332 s on one H200.", "RPBE single point of the defect in the dipole's cell, with a search for lower electronic states, in our DFT code (693 atoms): 184 s on one H200.", "RPBE single point of the host alone in the dipole's cell, with a search for lower electronic states, in our DFT code (693 atoms): 180 s on one H200.", "PBEsol relaxation of the host alone in the perfect supercell, with a search for lower electronic states, in our DFT code (216 atoms): 694 s on 16 vCPUs (AMD EPYC).", "PBEsol relaxation of the defect in the perfect supercell, with a search for lower electronic states, in our DFT code, 2 runs (216 atoms): 760 to 769 s each on 16 vCPUs (AMD EPYC).", "PBEsol single point of the host alone in the perfect supercell, on a finer mesh, in our DFT code (216 atoms): 24 s on one H100.", "PBEsol single point of the defect in the perfect supercell, on a finer mesh, in our DFT code (216 atoms): 31 s on one H200.", "r²SCAN single point of the defect in the perfect supercell, with a search for lower electronic states, in our DFT code (216 atoms): 1,432 s on 16 vCPUs (AMD EPYC).", "r²SCAN single point of the host alone in the perfect supercell, with a search for lower electronic states, in our DFT code (216 atoms): 1,395 s on 16 vCPUs (AMD EPYC).", "RPBE single point of the defect in the perfect supercell, with a search for lower electronic states, in our DFT code (216 atoms): 740 s on 16 vCPUs (AMD EPYC).", "RPBE single point of the host alone in the perfect supercell, with a search for lower electronic states, in our DFT code (216 atoms): 748 s on 16 vCPUs (AMD EPYC)."]}